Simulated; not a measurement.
{"property": "local vibrational modes of a defect", "host": "zinc-blende GaP", "formula": "GaP", "defect": "N on a site of P paired with O on a site of P", "symbol": "N_P–O_P", "charge": "-1", "space_group_of_the_host": "F-43m", "series": ["Local modes of N on a site of P paired with another defect, in zinc-blende GaP", "Local modes of N_P–O_P in zinc-blende GaP, by charge", "Local modes of N_P–O_P(-1) across hosts"], "method": "Every value is calculated by DFT, and not measured, in the plane-wave PAW program VASP 6.6.1, and is in the meta-GGA r²SCAN unless it's under another method's name. The cell has 64 sites, on the lattice of r²SCAN in our DFT code, with a shifted 2×2×2 k-mesh, a cutoff of 500 eV and the PAW files Ga_d_GW, N_GW_new, O_GW_new and P_GW. Its charge has a uniform background, and its forces no correction for that. Each run began with a rough one in PBEsol, from neutral atoms, whose mismatch in charge can set off a BRMIX warning there. The form and spin that it starts from were the lowest at this charge in HSE06, in a search of many sites, shapes and spins in our DFT code, on an earlier build, in which this charge is stable for some Fermi levels. That leaves out states whose carrier spreads into the host's bands. Such a search misses a lower form in about 4% of cases. r²SCAN relaxed that start, and moved each light atom (O#2 and N#1) by ±0.02 Å along three axes. The other force constants began as the perfect supercell's in r²SCAN, with guessed springs for new bonds. Those that a local mode needs were then calculated, by further moves along it, until at least 95% of it lay along calculated moves. That analysis is by our own code. To compare methods, r²SCAN, the screened hybrid HSE06 and the GGAs PBEsol and RPBE were each set to relax the defect in a cell of 64 sites with one k-point, and to move it there along the highest of those modes, up to three (only the highest of a degenerate set), allowing for a small change in their shape. All keep that one lattice. Each method's own would change its values. There is no dispersion term, spin–orbit coupling, temperature or zero-point expansion of the lattice.", "lab_check": "For modes of heavier atoms, r²SCAN passed a check against 45 measured lines in semiconductors, with none in an oxide. It found no mode for one. Its harmonic values of the rest were 2.0% off on average and 9% at worst, and its changes between defects in one host were 8% off, with the right sign in 269 of the 270 that were over 3%. HSE06 was about 2% off, and PBEsol and RPBE 3 to 4% too low. Over both H and heavier atoms, 45 isotope shifts were 4.6% off. Most of the measured lines were read in abstracts, reviews and tables, and no mode in a gap of the host's bands was among them.", "known_error": "No larger cell was tried in this host. In silicon, a cell of this size with this k-mesh mostly gave wavenumbers up to 3% lower than one of 216 sites, and another structure for H beside Pt or Ag. Harder PAW files at 950 eV changed 115 defects' modes by 0.5% on average and 7% at most. Moving every atom changed three defects' by at most 0.2%. A mode near a band's edge can count as local in one cell and not in another, and one can be missed if it's weakly localised, above all in a gap, or if it lies mostly on a displaced neighbour. Under 1,000 cm⁻¹ HSE06's values, which come from its forces, are now and then rough. ", "definitions": "A local mode here lies outside the perfect crystal's phonon bands (over 1% above their top, or in a gap and 2.5% clear of them), and has at least 30% of its kinetic energy on the light atoms and their neighbours. The defect's other atoms may have modes of their own, which are given apart, and only where they were calculated and lie over 2% above the bands. The point group is that of the atoms within about 3 Å of the defect, to 0.05 Å. Modes that it makes degenerate are given as one, at their mean, since the cell's shape and its k-points can split them, and can lower the point group too. Wavenumbers are harmonic unless they're called anharmonic, and are for each element's commonest isotope. Whether a mode shows in infrared absorption or Raman scattering isn't calculated. A light atom's force constants and own wavenumbers are with every other atom held, along its three principal axes, and aren't lines of a spectrum. Its quartiles are those of the wavenumbers among which its kinetic energy along that axis is shared once all atoms move. Inside the host's bands these are rough, since they rest mostly on the perfect crystal's force constants, and are no sharp lines. A small v is a vacancy.", "notes": ["A light atom's bond is 0.9% off that of the search, whose cell had 216 sites, so this cell may be too small for it.", "PBEsol has no values, as by our test it relaxed to another structure, or put the unpaired electrons elsewhere.", "RPBE has no values, as by our test it relaxed to another structure, or put the unpaired electrons elsewhere."], "structure_in_r²SCAN": {"shape": "One N lies on a 4-fold site of P, with 4 Ga at 2.01 to 2.09 Å. One O lies 0.73 Å from a 4-fold site of P, with 3 Ga at 1.93 to 2.04 Å. Those two atoms are 4.65 Å apart. Of the host's other atoms, these have drawn together: Ga–Ga from 3.86 to 2.64 Å.", "point_group": "C1", "atoms_Å": {"N#1": "0.000 0.000 0.000", "O#2": "0.196 -3.464 -3.089", "Ga#3": "-1.217 -4.286 -4.122", "Ga#4": "1.220 -4.248 -1.629", "Ga#5": "-1.223 1.103 1.161", "Ga#6": "0.693 -1.523 -3.458", "Ga#7": "1.136 -1.281 1.124", "Ga#8": "1.206 1.132 -1.220", "Ga#9": "-0.983 -1.132 -1.452"}, "largest_force_left_eV/Å": 0.005}, "electrons_in_r²SCAN": {"net_spin_μB": 0, "least_gap_within_one_spin_at_the_k_point_eV": 1.43, "energies_of_other_net_spins_above_it_unrelaxed_with_64_sites_and_one_k_point_eV": {"2 μB": 1.69}}, "top_of_the_host's_phonon_bands_in_r²SCAN": "398 cm⁻¹, from the force constants of a perfect cell of 216 sites. Those lack the long-range field of the longest longitudinal optical waves, which may lie higher, or in a gap. Without that field a gap among the optical bands can also close, and a mode in it then isn't listed.", "local_modes": [{"r²SCAN_wavenumber_cm⁻¹": 529, "degeneracy": 1, "lies": "33% above the host's phonon bands", "shares_of_its_kinetic_energy": {"N#1": 0.87, "O#2": 0.05, "Ga#5": 0.03}, "moves_for_a_longest_of_1": {"N#1": "0.64 -0.45 -0.63", "O#2": "0.15 0.12 0.13", "Ga#5": "-0.05 0.04 0.05"}, "changes_of_bonds_with_those_moves": {"O#2–Ga#3": 0.26, "O#2–Ga#4": -0.14, "O#2–Ga#6": -0.13, "N#1–Ga#5": 1.08, "N#1–Ga#7": -0.31, "N#1–Ga#8": -0.54, "N#1–Ga#9": -0.41}, "direction_of_N#1's_move": "9° from a ⟨111⟩ direction", "isotopes_in_r²SCAN": [{"change": "¹⁸O in place of ¹⁶O at O#2", "wavenumber_cm⁻¹": 528, "shift_cm⁻¹": -0.7}, {"change": "¹⁵N in place of ¹⁴N at N#1", "wavenumber_cm⁻¹": 511, "shift_cm⁻¹": -18.2}], "by_method_with_64_sites_and_one_k_point_cm⁻¹": {"r²SCAN": 533, "HSE06": 542}, "methods'_range_as_%_of_their_mean": 1.6}, {"r²SCAN_wavenumber_cm⁻¹": 517, "degeneracy": 1, "lies": "30% above the host's phonon bands", "shares_of_its_kinetic_energy": {"O#2": 0.86, "N#1": 0.05, "Ga#3": 0.04, "Ga#4": 0.03}, "moves_for_a_longest_of_1": {"N#1": "-0.17 0.11 0.15", "O#2": "0.71 0.10 0.70", "Ga#3": "-0.08 -0.03 -0.06", "Ga#4": "-0.05 0.03 -0.07"}, "changes_of_bonds_with_those_moves": {"O#2–Ga#3": 1.04, "O#2–Ga#4": -0.94, "O#2–Ga#6": -0.16, "N#1–Ga#5": -0.27, "N#1–Ga#8": 0.13}, "direction_of_O#2's_move": "6° from a ⟨110⟩ direction", "isotopes_in_r²SCAN": [{"change": "¹⁸O in place of ¹⁶O at O#2", "wavenumber_cm⁻¹": 490, "shift_cm⁻¹": -26.2}, {"change": "¹⁵N in place of ¹⁴N at N#1", "no_value": "It then mixes with other modes, or no longer counts as local."}], "by_method_with_64_sites_and_one_k_point_cm⁻¹": {"r²SCAN": 525, "HSE06": 525}, "methods'_range_as_%_of_their_mean": 0.0}, {"r²SCAN_wavenumber_cm⁻¹": 486, "degeneracy": 1, "lies": "22% above the host's phonon bands", "shares_of_its_kinetic_energy": {"N#1": 0.91, "Ga#7": 0.02}, "moves_for_a_longest_of_1": {"N#1": "-0.19 0.70 -0.69", "Ga#7": "0.03 -0.05 0.05", "Ga#8": "-0.01 -0.04 0.04"}, "changes_of_bonds_with_those_moves": {"N#1–Ga#5": -0.11, "N#1–Ga#7": 0.99, "N#1–Ga#8": -0.73, "N#1–Ga#9": -0.21}, "direction_of_N#1's_move": "11° from a ⟨110⟩ direction", "isotopes_in_r²SCAN": [{"change": "¹⁵N in place of ¹⁴N at N#1", "wavenumber_cm⁻¹": 471, "shift_cm⁻¹": -14.9}], "by_method_with_64_sites_and_one_k_point_cm⁻¹": {"r²SCAN": 483, "HSE06": 493}, "methods'_range_as_%_of_their_mean": 1.9}, {"r²SCAN_wavenumber_cm⁻¹": 451, "degeneracy": 1, "lies": "13% above the host's phonon bands", "shares_of_its_kinetic_energy": {"N#1": 0.83, "O#2": 0.05}, "moves_for_a_longest_of_1": {"N#1": "0.76 0.56 0.34", "O#2": "0.00 -0.23 0.05", "Ga#8": "-0.04 -0.04 0.00", "Ga#9": "-0.04 -0.03 -0.04"}, "changes_of_bonds_with_those_moves": {"O#2–Ga#4": -0.15, "O#2–Ga#6": 0.23, "N#1–Ga#7": -0.27, "N#1–Ga#8": -0.6, "N#1–Ga#9": 0.95}, "direction_of_N#1's_move": "17° from a ⟨111⟩ direction", "isotopes_in_r²SCAN": [{"change": "¹⁸O in place of ¹⁶O at O#2", "wavenumber_cm⁻¹": 450, "shift_cm⁻¹": -0.8}, {"change": "¹⁵N in place of ¹⁴N at N#1", "wavenumber_cm⁻¹": 439, "shift_cm⁻¹": -12.1}]}, {"r²SCAN_wavenumber_cm⁻¹": 420, "degeneracy": 1, "lies": "6% above the host's phonon bands, but so near them that the longest longitudinal optical waves, which the cell lacks, may reach it", "shares_of_its_kinetic_energy": {"O#2": 0.69, "N#1": 0.04, "Ga#4": 0.02, "Ga#6": 0.02}, "moves_for_a_longest_of_1": {"N#1": "-0.12 -0.16 -0.17", "O#2": "-0.06 -0.97 0.24", "Ga#3": "0.05 0.05 -0.02", "Ga#4": "0.00 0.06 -0.07", "Ga#6": "0.02 0.08 -0.01"}, "changes_of_bonds_with_those_moves": {"O#2–Ga#3": -0.38, "O#2–Ga#4": -0.61, "O#2–Ga#6": 1.07, "N#1–Ga#5": 0.11, "N#1–Ga#9": -0.3}, "direction_of_O#2's_move": "14° from a ⟨100⟩ direction", "isotopes_in_r²SCAN": [{"change": "¹⁸O in place of ¹⁶O at O#2", "wavenumber_cm⁻¹": 405, "shift_cm⁻¹": -15.0}, {"change": "¹⁵N in place of ¹⁴N at N#1", "wavenumber_cm⁻¹": 419, "shift_cm⁻¹": -0.9}]}], "light_atoms_in_r²SCAN": [{"atom": "O#2", "neighbours_Å": {"Ga#3": 1.934, "Ga#4": 1.948, "Ga#6": 2.036}, "principal_axes": [{"axis": "0.71 0.13 0.70", "force_constant_eV/Å²": 14.4, "own_wavenumber_cm⁻¹": 494, "quartiles_cm⁻¹": [520, 520, 520]}, {"axis": "0.05 0.97 -0.24", "force_constant_eV/Å²": 9.26, "own_wavenumber_cm⁻¹": 397, "quartiles_cm⁻¹": [400, 420, 420]}, {"axis": "0.71 -0.21 -0.68", "force_constant_eV/Å²": 2.7, "own_wavenumber_cm⁻¹": 214, "quartiles_cm⁻¹": [190, 220, 220]}]}, {"atom": "N#1", "neighbours_Å": {"Ga#5": 2.015, "Ga#7": 2.048, "Ga#8": 2.055, "Ga#9": 2.087}, "principal_axes": [{"axis": "-0.65 0.44 0.62", "force_constant_eV/Å²": 13.4, "own_wavenumber_cm⁻¹": 511, "quartiles_cm⁻¹": [530, 530, 530]}, {"axis": "-0.19 0.70 -0.69", "force_constant_eV/Å²": 11.4, "own_wavenumber_cm⁻¹": 470, "quartiles_cm⁻¹": [490, 490, 490]}, {"axis": "0.74 0.56 0.37", "force_constant_eV/Å²": 9.6, "own_wavenumber_cm⁻¹": 432, "quartiles_cm⁻¹": [450, 450, 450]}]}], "bonds_by_method_with_64_sites_and_one_k_point_Å": {"mean from O#2 to Ga#3 and Ga#4": {"r²SCAN": 1.938, "HSE06": 1.931}, "mean from N#1 to Ga#5, Ga#7, Ga#8 and Ga#9": {"r²SCAN": 2.051, "HSE06": 2.043}}, "host_crystal": {"primitive_cell_Å": ["2.7260 -2.7260 0.0000", "-2.7260 0.0000 -2.7260", "2.7260 2.7260 0.0000"], "supercell_matrices": {"64 sites": [[-2, -4, -2], [-2, 0, 2], [-2, 0, -2]]}}, "run_times": ["r²SCAN relaxation, force constants and local modes, in VASP, in the small cell, on a 2×2×2 k-mesh (64 atoms): 6,848 s on 32 vCPUs (AMD EPYC).", "r²SCAN relaxation and displacements, in VASP, in the small cell (64 atoms): 2,379 s on 16 vCPUs (AMD EPYC).", "HSE06 relaxation and displacements, in VASP, in the small cell (64 atoms): 2,080 s on 32 vCPUs (Intel Xeon).", "PBEsol relaxation and displacements, in VASP, in the small cell (64 atoms): 1,017 s on 16 vCPUs (AMD EPYC).", "RPBE relaxation and displacements, in VASP, in the small cell (64 atoms): 998 s on 16 vCPUs (AMD EPYC).", "r²SCAN single point at another spin, in VASP, in the small cell (64 atoms): 249 s on 16 vCPUs (Intel Xeon)."]}